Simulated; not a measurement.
{"title": "Diffusion of Ge through NbB₂, as an interstitial", "series": ["Ge in conducting borides, oxides and phosphides, between the sites", "Guests in NbB₂, between the sites"], "method": "Plane-wave PAW DFT in our DFT code, in a neutral periodic cell of the ideal crystal, of fixed size, at 0 K, with no zero-point energy or spin–orbit coupling. The learned potentials PET-MAD-S 1.6 and PET-OMat-S 1.0 proposed starting structures, and give none of the values. r²SCAN relaxed them with quicker settings: a 2×2×2 k-mesh, a smearing of 0.2 eV, coarser grids, larger cores for a host's late metals, and plane waves that fade out around 390 eV. r²SCAN's energies are single points at those structures, on a 6×6×5 mesh (interpolated from a coarser one) with that cutoff at 390 eV and a search for lower electronic and magnetic states, and are extrapolated from a smearing of 0.1 eV to none. PBEsol, RPBE and optB86b-vdW gave single points on the coarse mesh, with spin only where r²SCAN has moments and with those structures stretched to each one's own lattice, and take r²SCAN's correction for the mesh.", "search": "As the barrier was high, each potential led a search of its own. In the one that is kept, the potential found 17 forms and tried 112 paths between them. Over both, r²SCAN made 68 relaxations, screened the saddles that could matter by single points, and made 60 climbing-image elastic bands, from bent starts. No saddle's vibrations were calculated. The search lets the guest push out a host atom that stays near, but adds no other defect to the ideal crystal. This is diffusion through the perfect lattice, while in a real film grain boundaries are often much faster.", "definitions": "The migration barrier is the highest saddle of the lowest path found on which the guest can travel without end, over the defect's lowest form. The highest saddle over the guest's own element is the solution energy plus the barrier. The guest comes from diamond-cubic Ge. A relaxation volume is by how much the defect would swell the crystal at a fixed shape (which the bulk modulus also assumes), and directions are on the conventional cell's three axes.", "known_errors": "Interstitials' barriers in compounds haven't been checked against measurements. In tests, a final mesh 1.6 times as dense moved 9 barriers by 0.01 eV on average (0.4% of their size, and 0.03 eV at most), and 21 vacancies' formation energies by 0.03 eV on average (1.4% of their size, and 0.13 eV at most). Cells of twice the size moved 14 barriers by 0.09 eV on average (3.0% of their size, and 0.39 eV at most), and 12 vacancies' formation energies by 0.07 eV on average (2.3% of their size, and 0.29 eV at most). VASP in our DFT code's place moved 7 barriers by 0.01 eV on average (0.3% of their size, and 0.02 eV at most), and 4 vacancies' formation energies by 0.01 eV on average (0.3% of their size, and 0.02 eV at most). The search can miss a lower path or form. Of 53 routes that a test searched again, twice as hard and with other potentials, 4 ended with a saddle or a resting form over 0.1 eV lower, and 2 with one that much higher, by up to 23% of the barrier. ", "host": {"name": "NbB₂", "structure": "AlB₂ type", "space_group": "P6/mmm (191)", "r²SCAN lattice constants, Å": [3.102, 3.102, 3.324], "r²SCAN bulk modulus, GPa": 297, "supercell": "192 sites, at least 12.41 Å from their images", "formation energy, eV per atom": {"r²SCAN": -0.75, "PBEsol": -0.79, "RPBE": -0.71, "optB86b-vdW": -0.74}, "r²SCAN mean Bader charges, e": {"Nb": 1.42, "B": -0.71}}, "values": {"migration barrier, eV": {"r²SCAN": 3.44, "PBEsol": 3.54, "RPBE": 3.21, "optB86b-vdW": 3.31}, "solution energy, eV": {"r²SCAN": 9.38, "PBEsol": 9.37, "RPBE": 9.19, "optB86b-vdW": 9.19}, "highest saddle over the guest's own element, eV": {"r²SCAN": 12.82, "PBEsol": 12.91, "RPBE": 12.39, "optB86b-vdW": 12.5}, "directions": "That barrier is for travel within the (0 0 1) plane or any equivalent.", "migration barrier in all three dimensions (an upper bound), eV": {"r²SCAN": 3.81, "PBEsol": 3.54, "RPBE": 3.55, "optB86b-vdW": 3.53}, "with the guest never resting on a host atom's site": {"lowest such form over the lowest of all, eV": {"r²SCAN": 3.3, "PBEsol": 3.16, "RPBE": 3.16, "optB86b-vdW": 3.14}, "migration barrier from that form, eV": {"r²SCAN": 0.51, "PBEsol": 0.48, "RPBE": 0.44, "optB86b-vdW": 0.45}}, "agreement": "r²SCAN, PBEsol, RPBE and optB86b-vdW put the migration barrier from 3.21 to 3.54 eV, a spread of 10% of r²SCAN's value."}, "rates": {"about": "Each is log₁₀ of a rate in s⁻¹, as ν exp(−E/kT) with that functional's energy. ν is 9.3 THz, the frequency in a sine-shaped well of the limiting hop's r²SCAN height, length and mass. That leaves out the entropy and the number of equivalent hops, which can add two or more decades, and an error of 0.1 eV is 0.75 decades at 400 °C.", "one interstitial's passages over the highest saddle": {"100 °C": {"r²SCAN": -33.5, "PBEsol": -34.8, "RPBE": -30.3, "optB86b-vdW": -31.8}, "400 °C": {"r²SCAN": -12.8, "PBEsol": -13.5, "RPBE": -11.0, "optB86b-vdW": -11.8}, "800 °C": {"r²SCAN": -3.2, "PBEsol": -3.7, "RPBE": -2.1, "optB86b-vdW": -2.6}}}, "the lowest form, in r²SCAN": {"form": "The guest is on a site of B, 0.06 Å from its centre. Empty or shared site: B (1.7 Å from the guest). An atom of B (2.0 Å from the guest) lies off the sites, 1.56 Å from an atom of B. An atom of B (2.0 Å from the guest) lies off the sites, 1.56 Å from an atom of B.", "guest's nearest atoms' distances, Å": {"B": [1.99, 1.99, 2.03, 2.03]}, "guest's moment, μB": 0.0, "relaxation volume, Å³": 22.1, "atoms around the guest (x y z from it, Å)": "B 1.70 1.03 0.00; B -1.70 1.03 0.00; B 0.00 -1.87 0.78; B 0.00 -1.87 -0.78; Nb 0.00 1.94 -1.76; Nb 0.00 1.94 1.76; Nb -1.64 -0.83 -1.91; Nb 1.64 -0.83 -1.91; Nb 1.64 -0.83 1.91; Nb -1.64 -0.83 1.91; B -1.44 -2.58 0.00; B 1.44 -2.58 0.00; B 3.12 0.05 0.00; B -3.12 0.05 0.00; B 1.56 2.77 0.00; B -1.57 2.77 0.00; B 0.00 0.08 -3.38; B 0.00 0.08 3.38; B 3.04 -1.72 0.00; B -3.04 -1.72 0.00"}, "the highest saddle, in r²SCAN": {"on a hop in which": "an atom of B moves 1.96 Å and the guest moves 1.42 Å", "guest's nearest atoms' distances, Å": {"B": [2.14, 2.15, 2.18, 2.4], "Nb": [2.55, 2.55, 2.57, 2.57]}, "guest's moment, μB": 0.0, "relaxation volume, Å³": 28.3, "atoms around the guest (x y z from it, Å)": "B -1.87 -0.66 -0.80; B -1.91 -0.64 0.74; B -0.26 2.16 -0.02; B 0.98 -2.08 0.69; Nb 1.33 1.30 1.74; Nb 1.34 1.26 -1.77; Nb -0.25 -1.56 -2.02; Nb -0.37 -1.47 2.08; B 2.86 0.34 -0.03; Nb -1.84 1.30 1.82; B -1.83 -2.26 -0.03; Nb -1.82 1.27 -1.87; B 1.33 -2.55 -0.71; B -0.22 -3.14 -0.03; B -3.26 0.23 -0.03; B 1.29 3.01 -0.03; B -0.28 0.37 3.41; B -0.26 0.32 -3.42; B -1.82 2.97 -0.03"}, "path": {"about": "Energies here are r²SCAN's with the quicker settings, over form A, which is the lowest with the final ones. These hops can be repeated without end, and each round advances the guest by 1.55 Å along [1 0 0] on average.", "forms": {"A": {"energy, eV": 0.0, "form": "The guest is on a site of B, 0.06 Å from its centre. Empty or shared site: B (1.7 Å from the guest). An atom of B (2.0 Å from the guest) lies off the sites, 1.56 Å from an atom of B. An atom of B (2.0 Å from the guest) lies off the sites, 1.56 Å from an atom of B."}, "B": {"energy, eV": 0.54, "form": "The guest is on a site of B, 0.13 Å from its centre. An atom of B (2.1 Å from the guest) lies off the sites, 1.65 Å from an atom of B."}, "C": {"energy, eV": 0.65, "form": "The guest is on a site of B, 0.13 Å from its centre. An atom of B (2.1 Å from the guest) lies off the sites, 1.57 Å from an atom of B."}, "D": {"energy, eV": 3.15, "form": "The guest is on a site of B, 0.43 Å from its centre. Empty or shared sites: B (1.4 Å from the guest), B (1.9 Å from the guest), B (2.7 Å from the guest). An atom of B (2.2 Å from the guest) lies off the sites, 1.55 Å from an atom of B. An atom of B (2.2 Å from the guest) lies off the sites, 1.55 Å from an atom of B. An atom of B (2.8 Å from the guest) lies off the sites, 1.53 Å from an atom of B. An atom of B (2.8 Å from the guest) lies off the sites, 1.53 Å from an atom of B."}}, "hops": [{"from": "A", "to": "B", "in which": "an atom of B moves 0.72 Å and an atom of B moves 0.65 Å", "top, eV": 0.63}, {"from": "B", "to": "C", "in which": "an atom of B moves 1.69 Å", "top, eV": 1.08}, {"from": "C", "to": "B", "in which": "an atom of B moves 1.69 Å", "top, eV": 1.08}, {"from": "B", "to": "A", "in which": "an atom of B moves 0.72 Å and an atom of B moves 0.65 Å", "top, eV": 0.63}, {"from": "A", "to": "D", "in which": "an atom of B moves 1.96 Å and the guest moves 1.42 Å", "top, eV": 3.38}, {"from": "D", "to": "A", "in which": "an atom of B moves 1.9 Å", "top, eV": 3.38}]}, "notes_on_the_results": {"doubts": ["In r²SCAN this ideal crystal would gain by forming vacancies at any chemical potentials, so a real one probably differs from it, and nothing is given for an equilibrium."]}, "run_times": ["r²SCAN relaxation of the perfect supercell, in our DFT code (192 atoms): 84 s on 16 vCPUs (AMD EPYC).", "r²SCAN single points at the full cutoff, on the fine mesh with a search for lower electronic states, and on the coarse mesh, in our DFT code (192 atoms): 821 s on 16 vCPUs (AMD EPYC).", "single points in PBEsol, RPBE, optB86b-vdW, in our DFT code (192 atoms): 158 s on 8 vCPUs (AMD EPYC).", "relaxations of a reference crystal or molecule in each functional, in our DFT code, 8 runs (1 to 36 atoms): 5 to 49 s each on 8 vCPUs (AMD EPYC).", "a search for forms and paths with the learned potential PET-OMat-S 1.0, which only proposes structures (193 atoms): 3,844 s on 8 vCPUs (AMD EPYC).", "a stretch of the search for the lowest path, which is many r²SCAN relaxations and elastic bands, in our DFT code, 2 runs (193 atoms): 919 to 1,121 s each on one H100.", "a search for forms and paths with the learned potential PET-MAD-S 1.6, which only proposes structures (193 atoms): 3,609 s on 8 vCPUs (AMD EPYC).", "r²SCAN single points at the full cutoff, on the fine mesh with a search for lower electronic states, and on the coarse mesh, in our DFT code, 6 runs (193 atoms): 34 to 47 s each on one H100.", "single points in PBEsol, RPBE, optB86b-vdW, in our DFT code (193 atoms): 42 s on one H100."]}